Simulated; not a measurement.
{"material": "P-3m1 SrMg₂Sb₂(0001) on P4₂/mnm SnO₂(100)", "family": "junctions of semiconductors and insulators", "design": {"substrate": "SnO2", "film": "SrMg2Sb2", "fit": 1}, "method": "One abrupt interface between two stoichiometric slabs in vacuum, at 0 K, with the film strained to the substrate. Indices are on the axes of each space group's standard setting. Each crystal was relaxed beforehand in r²SCAN+rVV10 in VASP. The learned potential PET-MAD ranked its faces and endings, and with D3 chose the arrangement, and but for magnetic metals and some other magnets set the film's thinning and inner displacements and each slab's far face, which DFT holds as they are. r²SCAN+rVV10 in our DFT code (PAW, 480 eV, dipole correction) relaxed up to 6 Å on each side of the interface, and the same atoms of each slab alone, for up to three pairs of endings. The values are those of the pair with the highest work of separation less the cost of its two cuts, which is the potential's less what the bare slabs gain in DFT. Band edges are those of the unstrained bulk crystals in HSE06, plus any spin–orbit shift from r²SCAN in VASP, lined up by the atoms' potentials in each slab's middle, and followed to the interface along any field there.", "check_against_measurements": {"summary": "The valence offsets were compared with published measurements on 103 pairs, whatever face was measured, and the conduction offsets on 40, many of them derived from measured gaps. They were 0.91 and 0.93 eV off (root mean square). Half of the valence offsets were within 0.38 eV, but 19 missed by over 1 eV, and the worst by 3.9 eV. Sorted afterwards, those with a face that is said to be made neutral by a partly filled plane, or with a warning of a field, did no better than predicting no change, and those with a gap of over 6 eV were about 1.2 eV off. The work and the dipole are unchecked. About a fifth of the library was added after this comparison: most of its magnets, ordered alloys and semimetals, every crystal of over 24 atoms, and those with Pr, Nd or a noble gas.", "properties": {"valence offset": {"bar": "missed, with a mean error in a change of 0.92 eV, against a bar of 0.35 and 1.76 for predicting no change", "least_change_taken_as_resolved": "0.95 eV"}, "conduction offset": {"bar": "missed, with a mean error in a change of 0.70 eV, against a bar of 0.35 and 1.42 for predicting no change", "least_change_taken_as_resolved": "0.95 eV"}}}, "warnings": ["Nothing tests how far the two crystals would react in time, or whether this interface could be grown. Other faces, endings or oxygen contents can give very different values."], "caution": "Some of these results are doubtful; see the notes after them.", "substrate": {"formula": "SnO2", "space_group": "P4_2/mnm", "lattice_lengths_A": [4.752, 4.752, 3.205], "face": "(100)", "cells_in_the_ending": 1, "outer_planes_before_relaxing": "O, Sn at 0.9 Å, O at 1.8 Å, O at 2.4 Å", "on_the_relaxed_bare_face": "each element's outermost atom lies at a depth of 0.0 Å for O and 1.0 Å for Sn", "hse06_gap_eV": 2.85, "r2scan_rvv10_gap_without_spin_orbit_coupling_eV": 1.75, "spin_orbit_coupling_included": true, "bare_ionisation_energy_eV": 9.29, "bare_electron_affinity_eV": 6.44}, "film": {"formula": "SrMg2Sb2", "space_group": "P-3m1", "lattice_lengths_A": [4.714, 4.714, 7.824], "face": "(0001)", "cells_in_the_ending": 1, "outer_planes_before_relaxing": "Mg, Sb at 0.9 Å, Sr at 2.9 Å", "on_the_relaxed_bare_face": "each element's outermost atom lies at a depth of 0.0 Å for Mg, 0.6 Å for Sb and 2.7 Å for Sr", "note": "The lattice lengths are the unstrained crystal's, and the bare levels the strained film's.", "hse06_gap_eV": 1.29, "r2scan_rvv10_gap_without_spin_orbit_coupling_eV": 1.3, "spin_orbit_coupling_included": true, "bare_ionisation_energy_eV": 4.0, "bare_electron_affinity_eV": 2.71}, "fit": "4 cells of SrMg₂Sb₂(0001) on 5 of SnO₂(100), with [11-20] along [010], in 76.1 Å² and 180 atoms; the film is strained by +0.8% and −1.9% in the plane and +0.4% along its normal", "values": {"valence_offset_eV": 3.26, "conduction_offset_eV": 1.7, "work_of_separation_J_per_m2": 1.1, "shortest_distance_across_A": 1.95, "interface_dipole_eV": -2.03, "alignment": "a broken gap (type III), with the lower conduction edge in SnO₂ and the higher valence edge in SrMg₂Sb₂"}, "standard_errors": {"valence_offset_eV": 0.2, "conduction_offset_eV": 0.2, "interface_dipole_eV": 0.2}, "definitions": {"valence_offset_eV": "The film's valence edge less the substrate's.", "conduction_offset_eV": "The film's conduction edge less the substrate's.", "work_of_separation_J_per_m2": "The energy to part the interface into two relaxed slabs, with the film still strained.", "shortest_distance_across_A": "The shortest distance between an atom of the substrate and one of the film.", "interface_dipole_eV": "How far joining raises the film's levels against the substrate's, from where a common vacuum level puts them.", "standard_errors": "Rough allowances for tied endings, a field in a slab, charge in r²SCAN's bands or a semimetal's gap on the k-mesh. They aren't statistical, and leave out the method's own error."}, "search": ["the learned potential PET-MAD, with D3's dispersion, relaxed 32 placings, and has a work of separation of 1.10 J/m² for this one", "SnO₂ ends, before relaxing and in one cell of its face, in O, Sn at 0.9 Å, O at 1.8 Å, O at 2.4 Å", "SrMg₂Sb₂ ends, before relaxing and in one cell of its face, in Mg, Sb at 0.9 Å, Sr at 2.9 Å"], "other_endings": [], "bonding": "shortest distance across 1.95 Å (Mg–O, the film's atom first); contacts within 1.17 times their covalent radii and 0.7 Å of both atoms' shortest: Mg–O 6.6 per nm² at 1.95–2.09 Å, Sb–Sn 1.3 per nm² at 3.05 Å", "structure": {"cell_A": [[0.0, 4.752, 0.0], [-16.024, 0.0, 0.0], [0.0, 0.0, 56.0]], "symbols": "O Sn O O Sn O O Sn O O Sn O O Sn O O Sn O O Sn O O Sn O O Sn O O Sn O O Sn O O Sn O O Sn O O Sn O O Sn O O Sn O O Sn O O Sn O O Sn O O Sn O O Sn O O Sn O O Sn O O Sn O O Sn O O Sn O O Sn O O Sn O O Sn O O Sn O O Sn O O Sn O O Sn O O Sn O O Sn O O Sn O O Sn O O Sn O O Sn O O Sn O Mg Sb Sr Sb Mg Mg Sb Sr Sb Mg Mg Sb Sr Sb Mg Mg Sb Sr Sb Mg Mg Sb Sr Sb Mg Mg Sb Sr Sb Mg Mg Sb Sr Sb Mg Mg Sb Sr Sb Mg Mg Sb Sr Sb Mg Mg Sb Sr Sb Mg Mg Sb Sr Sb Mg Mg Sb Sr Sb Mg", "substrate_atoms": 120, "positions_from_the_learned_potential_A": [[-12.82, 1.73, 7.16], [-11.22, 2.32, 8.2], [-12.82, 3.43, 9.05], [-11.22, 0.97, 9.71], [-12.82, 0.01, 10.6], [-11.22, 3.82, 11.5], [-12.82, 1.45, 12.06], [-11.22, 2.38, 12.97], [-12.82, 3.3, 13.89], [-11.22, 0.92, 14.42], [-12.82, 0.0, 15.35], [-11.22, 3.83, 16.27], [-12.82, 1.45, 16.8], [-11.22, 2.38, 17.72], [-12.82, 3.3, 18.64], [-11.22, 0.92, 19.17], [-12.82, 0.0, 20.1], [-11.21, 3.84, 21.03], [-12.77, 1.38, 21.61], [-11.17, 2.42, 22.47], [-12.87, 3.3, 23.25], [-11.18, 1.09, 24.03], [-12.85, 0.07, 24.51], [-11.63, 4.02, 25.85], [-9.62, 1.73, 7.16], [-8.01, 2.32, 8.2], [-9.61, 3.43, 9.05], [-8.01, 0.97, 9.71], [-9.62, 0.01, 10.6], [-8.01, 3.82, 11.5], [-9.61, 1.45, 12.06], [-8.01, 2.38, 12.97], [-9.61, 3.3, 13.89], [-8.01, 0.92, 14.42], [-9.61, 0.0, 15.35], [-8.01, 3.83, 16.27], [-9.61, 1.45, 16.8], [-8.01, 2.38, 17.72], [-9.61, 3.3, 18.64], [-8.01, 0.92, 19.17], [-9.61, 0.0, 20.1], [-8.02, 3.83, 21.06], [-9.6, 1.45, 21.61], [-8.03, 2.4, 22.54], [-9.65, 3.39, 23.51], [-8.05, 1.07, 24.16], [-9.7, 4.74, 25.15], [-7.94, 3.81, 25.8], [-6.41, 1.73, 7.16], [-4.81, 2.32, 8.2], [-6.41, 3.43, 9.05], [-4.81, 0.97, 9.71], [-6.41, 0.01, 10.6], [-4.81, 3.82, 11.5], [-6.41, 1.45, 12.06], [-4.81, 2.38, 12.97], [-6.41, 3.3, 13.89], [-4.81, 0.92, 14.42], [-6.41, 0.0, 15.35], [-4.81, 3.83, 16.27], [-6.41, 1.45, 16.8], [-4.81, 2.38, 17.72], [-6.41, 3.3, 18.64], [-4.81, 0.92, 19.17], [-6.41, 0.0, 20.1], [-4.8, 3.83, 21.06], [-6.43, 1.4, 21.66], [-4.79, 2.36, 22.5], [-6.4, 3.31, 23.37], [-4.77, 1.03, 24.09], [-6.43, 4.73, 24.76], [-4.95, 4.1, 25.98], [-3.21, 1.73, 7.16], [-1.6, 2.32, 8.2], [-3.2, 3.43, 9.05], [-1.6, 0.97, 9.71], [-3.21, 0.01, 10.6], [-1.6, 3.82, 11.5], [-3.2, 1.45, 12.06], [-1.6, 2.38, 12.97], [-3.2, 3.3, 13.89], [-1.6, 0.92, 14.42], [-3.2, 0.0, 15.35], [-1.6, 3.83, 16.27], [-3.2, 1.45, 16.8], [-1.6, 2.38, 17.72], [-3.2, 3.3, 18.64], [-1.6, 0.92, 19.17], [-3.2, 0.0, 20.1], [-1.61, 3.83, 21.05], [-3.19, 1.43, 21.63], [-1.63, 2.4, 22.53], [-3.21, 3.34, 23.52], [-1.57, 1.01, 24.12], [-3.12, 4.68, 25.12], [-1.3, 3.58, 25.67], [-0.0, 1.73, 7.16], [-14.42, 2.32, 8.2], [-16.02, 3.43, 9.05], [-14.42, 0.97, 9.71], [-0.0, 0.01, 10.6], [-14.42, 3.82, 11.5], [-16.02, 1.45, 12.06], [-14.42, 2.38, 12.97], [0.0, 3.3, 13.89], [-14.42, 0.92, 14.42], [0.0, 0.0, 15.35], [-14.42, 3.83, 16.27], [0.0, 1.45, 16.8], [-14.42, 2.38, 17.72], [0.0, 3.3, 18.64], [-14.42, 0.92, 19.17], [0.0, 0.0, 20.1], [-14.42, 3.85, 20.98], [-0.06, 1.41, 21.57], [-14.44, 2.35, 22.29], [-15.96, 3.34, 23.25], [-14.48, 1.08, 23.86], [-15.97, 4.69, 24.72], [-14.34, 4.34, 25.85], [-10.11, 0.09, 48.84], [-8.79, 2.46, 48.27], [-11.46, 2.46, 46.15], [-10.13, 0.09, 44.15], [-8.82, 2.46, 43.25], [-10.12, 0.09, 41.25], [-8.8, 2.46, 40.35], [-11.47, 2.46, 38.32], [-10.13, 0.09, 36.3], [-8.82, 2.46, 35.39], [-10.12, 0.09, 33.39], [-8.8, 2.46, 32.49], [-11.47, 2.54, 30.31], [-9.97, 0.53, 28.13], [-8.39, 2.94, 27.49], [-6.1, 2.47, 48.84], [-4.79, 0.09, 48.27], [-7.45, 0.09, 46.15], [-6.13, 2.46, 44.15], [-4.81, 0.09, 43.25], [-6.11, 2.46, 41.25], [-4.79, 0.09, 40.35], [-7.46, 0.09, 38.32], [-6.13, 2.46, 36.3], [-4.81, 0.09, 35.39], [-6.11, 2.46, 33.39], [-4.79, 0.09, 32.49], [-7.51, 0.04, 30.55], [-6.12, 2.32, 28.84], [-4.99, 4.66, 27.85], [-2.1, 0.09, 48.84], [-0.78, 2.46, 48.27], [-3.44, 2.46, 46.15], [-2.12, 0.09, 44.15], [-0.81, 2.46, 43.25], [-2.1, 0.09, 41.25], [-0.79, 2.46, 40.35], [-3.46, 2.46, 38.32], [-2.12, 0.09, 36.3], [-0.81, 2.46, 35.39], [-2.1, 0.09, 33.39], [-0.79, 2.46, 32.49], [-3.41, 2.57, 30.46], [-2.26, 0.48, 28.13], [-0.77, 2.87, 27.45], [-14.11, 2.47, 48.84], [-12.8, 0.09, 48.27], [-15.46, 0.09, 46.15], [-14.14, 2.46, 44.15], [-12.82, 0.09, 43.25], [-14.12, 2.46, 41.25], [-12.81, 0.09, 40.35], [-15.48, 0.09, 38.32], [-14.14, 2.46, 36.3], [-12.82, 0.09, 35.39], [-14.12, 2.46, 33.39], [-12.81, 0.09, 32.49], [-15.48, 0.0, 30.4], [-14.18, 2.26, 28.61], [-12.96, 4.41, 27.39]], "relaxed_positions_A": [[-12.82, 1.73, 7.16], [-11.22, 2.32, 8.2], [-12.82, 3.43, 9.05], [-11.22, 0.97, 9.71], [-12.82, 0.01, 10.6], [-11.22, 3.82, 11.5], [-12.82, 1.45, 12.06], [-11.22, 2.38, 12.97], [-12.82, 3.3, 13.89], [-11.22, 0.92, 14.42], [-12.82, 0.0, 15.35], [-11.22, 3.83, 16.27], [-12.82, 1.45, 16.8], [-11.22, 2.38, 17.72], [-12.82, 3.3, 18.64], [-11.22, 0.92, 19.17], [-12.82, 0.0, 20.1], [-11.21, 3.83, 21.01], [-12.78, 1.4, 21.58], [-11.17, 2.42, 22.47], [-12.86, 3.33, 23.23], [-11.2, 1.08, 24.01], [-12.86, 0.05, 24.53], [-11.6, 4.01, 25.84], [-9.62, 1.73, 7.16], [-8.01, 2.32, 8.2], [-9.61, 3.43, 9.05], [-8.01, 0.97, 9.71], [-9.62, 0.01, 10.6], [-8.01, 3.82, 11.5], [-9.61, 1.45, 12.06], [-8.01, 2.38, 12.97], [-9.61, 3.3, 13.89], [-8.01, 0.92, 14.42], [-9.61, 0.0, 15.35], [-8.01, 3.83, 16.27], [-9.61, 1.45, 16.8], [-8.01, 2.38, 17.72], [-9.61, 3.3, 18.64], [-8.01, 0.92, 19.17], [-9.61, 0.0, 20.1], [-8.02, 3.82, 21.04], [-9.6, 1.45, 21.59], [-8.03, 2.4, 22.54], [-9.65, 3.4, 23.48], [-8.05, 1.06, 24.15], [-9.7, 4.74, 25.13], [-7.95, 3.77, 25.77], [-6.41, 1.73, 7.16], [-4.81, 2.32, 8.2], [-6.41, 3.43, 9.05], [-4.81, 0.97, 9.71], [-6.41, 0.01, 10.6], [-4.81, 3.82, 11.5], [-6.41, 1.45, 12.06], [-4.81, 2.38, 12.97], [-6.41, 3.3, 13.89], [-4.81, 0.92, 14.42], [-6.41, 0.0, 15.35], [-4.81, 3.83, 16.27], [-6.41, 1.45, 16.8], [-4.81, 2.38, 17.72], [-6.41, 3.3, 18.64], [-4.81, 0.92, 19.17], [-6.41, 0.0, 20.1], [-4.8, 3.82, 21.03], [-6.42, 1.41, 21.63], [-4.79, 2.36, 22.5], [-6.39, 3.34, 23.35], [-4.78, 1.02, 24.08], [-6.43, 4.72, 24.78], [-4.93, 4.06, 25.96], [-3.21, 1.73, 7.16], [-1.6, 2.32, 8.2], [-3.2, 3.43, 9.05], [-1.6, 0.97, 9.71], [-3.21, 0.01, 10.6], [-1.6, 3.82, 11.5], [-3.2, 1.45, 12.06], [-1.6, 2.38, 12.97], [-3.2, 3.3, 13.89], [-1.6, 0.92, 14.42], [-3.2, 0.0, 15.35], [-1.6, 3.83, 16.27], [-3.2, 1.45, 16.8], [-1.6, 2.38, 17.72], [-3.2, 3.3, 18.64], [-1.6, 0.92, 19.17], [-3.2, 0.0, 20.1], [-1.61, 3.82, 21.03], [-3.19, 1.44, 21.61], [-1.63, 2.4, 22.53], [-3.21, 3.35, 23.49], [-1.56, 1.01, 24.11], [-3.13, 4.67, 25.09], [-1.34, 3.59, 25.67], [-0.0, 1.73, 7.16], [-14.42, 2.32, 8.2], [-16.02, 3.43, 9.05], [-14.42, 0.97, 9.71], [-0.0, 0.01, 10.6], [-14.42, 3.82, 11.5], [-16.02, 1.45, 12.06], [-14.42, 2.38, 12.97], [0.0, 3.3, 13.89], [-14.42, 0.92, 14.42], [0.0, 0.0, 15.35], [-14.42, 3.83, 16.27], [0.0, 1.45, 16.8], [-14.42, 2.38, 17.72], [0.0, 3.3, 18.64], [-14.42, 0.92, 19.17], [0.0, 0.0, 20.1], [-14.42, 3.83, 20.96], [-0.05, 1.42, 21.56], [-14.44, 2.36, 22.31], [-15.96, 3.36, 23.25], [-14.47, 1.08, 23.87], [-15.97, 4.69, 24.75], [-14.33, 4.27, 25.85], [-10.12, 0.04, 48.86], [-8.8, 2.41, 48.28], [-11.47, 2.41, 46.17], [-10.14, 0.04, 44.17], [-8.83, 2.41, 43.27], [-10.13, 0.04, 41.27], [-8.81, 2.41, 40.36], [-11.48, 2.41, 38.34], [-10.14, 0.04, 36.32], [-8.83, 2.41, 35.41], [-10.13, 0.04, 33.41], [-8.81, 2.41, 32.51], [-11.53, 2.46, 30.37], [-9.95, 0.51, 28.13], [-8.4, 2.9, 27.46], [-6.11, 2.41, 48.86], [-4.8, 0.04, 48.28], [-7.46, 0.04, 46.17], [-6.14, 2.41, 44.17], [-4.82, 0.03, 43.27], [-6.12, 2.41, 41.27], [-4.8, 0.04, 40.36], [-7.47, 0.04, 38.34], [-6.14, 2.41, 36.32], [-4.82, 0.03, 35.41], [-6.12, 2.41, 33.41], [-4.8, 0.04, 32.51], [-7.5, 0.01, 30.57], [-6.11, 2.28, 28.8], [-4.98, 4.63, 27.83], [-2.11, 0.04, 48.86], [-0.79, 2.41, 48.28], [-3.45, 2.41, 46.17], [-2.13, 0.04, 44.17], [-0.82, 2.41, 43.27], [-2.11, 0.04, 41.27], [-0.8, 2.41, 40.36], [-3.47, 2.41, 38.34], [-2.13, 0.04, 36.32], [-0.82, 2.41, 35.41], [-2.11, 0.04, 33.41], [-0.8, 2.41, 32.51], [-3.43, 2.51, 30.53], [-2.25, 0.46, 28.19], [-0.82, 2.82, 27.42], [-14.12, 2.41, 48.86], [-12.81, 0.04, 48.28], [-15.47, 0.04, 46.17], [-14.15, 2.41, 44.17], [-12.83, 0.03, 43.27], [-14.13, 2.41, 41.27], [-12.81, 0.04, 40.36], [-15.48, 0.04, 38.34], [-14.15, 2.41, 36.32], [-12.83, 0.03, 35.41], [-14.13, 2.41, 33.41], [-12.81, 0.04, 32.51], [-15.47, -0.05, 30.44], [-14.22, 2.17, 28.51], [-12.95, 4.37, 27.4]], "largest_force_eV_per_A": 0.017}, "notes_on_the_results": {"warnings": ["The slab of SnO₂ carries a field, by which its levels are put 0.28 eV lower at the interface than in its middle. The values are less sure for that.", "In r²SCAN's narrower gaps the two crystals' bands overlap, so charge that passes between them may make the offsets too small."]}, "run_times": ["structure search with the learned potential PET-MAD and D3 (180 atoms): 560 s on 16 vCPUs (AMD EPYC).", "r²SCAN+rVV10 potentials and edges of a bulk crystal in our DFT code, 2 runs (5 to 6 atoms): 6 s each on 16 vCPUs (AMD EPYC, Intel Xeon).", "HSE06 band edges of a bulk crystal in our DFT code, 2 runs (5 to 6 atoms): 5 to 12 s each on 16 vCPUs (AMD EPYC).", "r²SCAN+rVV10 relaxation of a slab in our DFT code, 3 runs (60 to 180 atoms): 44 to 764 s each on 16 vCPUs (AMD EPYC).", "r²SCAN+rVV10 single point of a slab in our DFT code, 3 runs (60 to 180 atoms): 78 to 436 s each on 16 vCPUs (AMD EPYC)."]}